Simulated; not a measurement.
{"formula": "LaCm4N5", "space_group": "I4", "property": "band gap", "method": {"name": "HSE06, without phonons or spin–orbit coupling", "program": "dft"}, "notes": ["HSE06 exaggerates a metal's splitting of the spins, and can make a half-metal of one that really has no such gap, or no moments.", "The calculation keeps the crystal's symmetry, so it could miss a gap that needs orbitals or charges to order, or atoms to pair.", "The remaining notes are on the crystal's structure and ground state.", "Nearly all the compounds of Cm from which the hull is built are copies of like elements' compounds, so a missing competing phase is likelier than usual.", "r²SCAN can choose the wrong magnetic order in a metal."], "caution": "Some of these results are doubtful; see the notes after them.", "structure": {"cell": {"a": 8.007, "c": 5.173}, "sites": [["La", "2a", 0, 0, 0], ["Cm", "8c", 0.0991, 0.3012, 0.4973], ["N", "2a", 0, 0, 0.5111], ["N", "8c", 0.1025, 0.3075, 0.0333]], "relaxed_in": "r²SCAN", "starting_structure": "a guess, made by putting other elements into another crystal's structure, with its cell estimated from like compounds, by learned potentials and a fit to DFT's volumes"}, "values": {"band_gap_eV": 0.0, "gap_of_one_spin_eV": 1.78}, "ground_state": {"method": "r²SCAN", "program": "dft", "energy_above_hull_meV_per_atom": 17, "band_gap_eV": 0.0, "band_gap_with_spin_orbit_eV": 0.0, "magnetic_order": "ferromagnetic"}, "notes_on_the_results": {"notes": ["The valence and conduction bands overlap, by at least 0.27 eV.", "It is a half-metal in HSE06: the minority spin has a gap of 1.78 eV, with the Fermi level about 1.2 eV above the gap's lower edge.", "In r²SCAN it isn't a half-metal.", "The remaining notes are on the crystal's structure and ground state.", "The ground state's bands, in r²SCAN, touch or overlap only slightly, and that functional can close a real gap."], "on_the_method": {"known_error": "In our tests HSE06 and r²SCAN disagreed on which magnets are half-metals, as on Co₂MnSi and Co₂FeSi, and we have no test of one spin's gap against measurement."}}, "run_times": {"this_property": ["HSE06 single point with band energies (10 atoms, 6×6×6 k-mesh, bands at 4 k-points, spin-polarised): 9.1 min on 16 vCPUs (Intel Xeon).", "HSE06 single point with band energies (10 atoms, 6×6×6 k-mesh, bands at 4 k-points, spin-polarised): 4.2 min on 32 vCPUs (Intel Xeon).", "PBEsol+U single point, 3 runs (10 atoms, 3×3×3 k-mesh, spin-polarised): 14 to 16 s each on 4 vCPUs (Intel Xeon), summing to 44 s.", "PBEsol+U search for the lowest filling of the orbitals (10 atoms, 3×3×3 k-mesh, spin-polarised, light settings): 6 s on 4 vCPUs (Intel Xeon).", "Together these used 4.7 vCPU-hours."]}}